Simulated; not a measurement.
{"series": "Thermal ALD from Mo(C6H6)2 and H2O", "what_changes": "the film or its face", "about": "These values are gathered from the members' own records, and the series may have further members that aren't given here. A pair of members is compared in the methods that have both. The methods disagree on it if two put it in opposite orders, each by more than any stated margin, and it's otherwise too close to tell if one is within that margin. Signs are counted likewise. A percentage is null where the mean size is within the margin. Agreement between methods doesn't show that they're right.", "quantities": [{"quantity": "the lowest temperature at which the film grows, limited or not, in K", "methods_and_checks": ["Our own mean-field simulations of thermal ALD on one face of the film, every 25 °C from 50 to 650 °C, with rate constants from plane-wave DFT: rev-vdW-DF2's structures and vibrations, and each functional's single points. Doses are 10 Pa of the precursor for 2 s and 100 Pa of each co-reactant for 10 s. optB88-vdW is close kin to rev-vdW-DF2, and RPBE has no dispersion, which can give a molecule a false barrier to landing. The model has only the film's own surface and buries free carbon only where a quantity says so, so it can miss the decomposition that ends a real window. It assumes that by-products never return, so that an uphill cycle can run, that a dose of Si or B limits itself, and that just one layer of a compound film can react in a cycle, and mixes freely. It also assumes that H and a co-reactant's own species don't crowd the precursor's, though in DFT's layers they do. Many windows rest on that, so a note gives rev-vdW-DF2's value with shared crowding where it differs. Each cycle has its own list of steps, whose choice can change a carbon-bearing precursor's growth hundreds of times, and decide whether there is any. A full layer can jam, since a step's products need their whole size in it, which can give a false lack of growth. Growth can be very sensitive to those sizes: making one residue 7% smaller cut one cycle's a hundredfold, and giving fragments that differ only in H their own sizes, in place of one, moved some onsets by over 200 K, in several functionals alike. Growth counts as the film's where it's near its composition, the precursor doesn't go on depositing with its residues, and no one foreign solid stays favoured, with over one atom a nm² of its foreign elements on the face, through all the doses (in unlimited growth, the precursor's) of the last cycle, or of most of the last ones where they swing. One usually is after some dose, so a real film may be impure. Growth doesn't count as self-limited where a longer dose of the precursor, or of a co-reactant with Al or Zn, was found to raise the deposit steeply, to several layers. All four functionals put every checked deposition from a halide, a carbonyl or RuO4 too far uphill, by about half of its enthalpy's mean size, so a lack of growth, or etching, may be false even where they agree. This model missed our pass mark against published processes (70% of each outcome right, and temperatures within 50 K, better than guessing their median and 75% in order). So did an earlier version, whose cases guided its changes. It ran at its own doses, on flat faces, and is fitted to no case, but wasn't built blind to any. Growth counted, self-limited or not, at any temperature that the paper tried, unless one foreign solid stayed favoured. The figures are rev-vdW-DF2's. Its new cases are too few for a pass. Of 6 processes that grew the metal, it grew it in 3, but all of those are just old cases with one more dose. In 6 that grew an oxide or a nitride, it grew no metal, but nothing else either. For 7 precursors, its temperatures of decomposition were a mean 219 K from the published ones (42% of the absolute temperature; +162 K with its sign), or 120 K (23%; +40 K) if their carbon can become graphite, against 85 K for guessing their median. Many of the published ones are only upper bounds, and one is disputed. On the old cases, which are no test of the changes, it grew the metal in 19 of the 24 that did (RPBE in 4, and rev-vdW-DF2 in 2 if every adsorbate crowds every other), and wrongly in 3 of the 11 that didn't. It was off by 78 K (16%; +58 K) in 18 lowest reported temperatures of growth, against 47 K for guessing, and by 267 K (50%; +255 K) in 8 of decomposition, or 126 K (24%; +37 K) with graphite, against 86 K. Temperatures outside 50 to 650 °C count as those ends, and without graphite 9 of the 15 precursors didn't decompose below 650 °C. Most of the processes that grew the metal burn the ligands of Ru, Rh or Ir, and none confirms the model's growth from a chloride, or of a silicide or an aluminide. The model also missed our pass mark on published processes for Co, Cu, Ni, Pt, W and four nitrides, with no silicide or aluminide among them. They were listed beforehand, but the model was then changed after runs on closely related cycles, and a few weren't calculated. In rev-vdW-DF2 it grew the metal in 13 of 15 that did (7 if every adsorbate crowds every other, and 4 in RPBE), though two of those were only a Cu precursor's own decomposition. The count stayed at 13 until more of nitrogen's steps were added, which made it 14, but that came after these results had been seen, so the gain is no test. It grew the metal in just 2 of 12 more that had been set aside as poorer tests. It grew a conducting nitride in 2 of 10 that did, and only from 450 °C. Of 28 that gave an oxide, another nitride or nothing, it wrongly grew the conductor in 11 (4 with that crowding), and nothing in 14. With O₂ or O₃ as the only co-reactant, all 12 processes of Co, Cu, Ni and W really gave oxides, but it gave the metal in 7. It was off by a mean 122 K (23% of the absolute temperature; +89 K with its sign) in 11 lowest reported temperatures of growth, most of all on the nitrides, against 79 K for guessing their median. In 11 temperatures of decomposition, many only bounds and none on Cu or Ni, it was off by 264 K (51%; +264 K), or 135 K (26%; +84 K) with graphite, against 66 K. Those figures count as 650 °C the 2 that didn't grow below that, and the 7 that didn't decompose (1 with graphite)."], "members": [{"member": "Mo(110)", "note": "None up to 923 K in rev-vdW-DF2, r²SCAN+rVV10 and optB88-vdW. Perhaps lower in RPBE. How much of it would form wasn't calculated. The precursor's carbon has no sink in the model's main runs, so any that stays shuts the face, and limits the growth by assumption. A lack of deposition by the precursor alone, or a window's upper end, is therefore no sign that it's stable. In the other limit, if its carbon can also become graphite with no barrier, which may be too easy, the precursor alone first goes on depositing at 150 °C in rev-vdW-DF2. Only bare C atoms and chains become graphite, so any other fragments can jam the face, and delay that by over 100 K. Growth counts as self-limited at 425 to 650 °C in rev-vdW-DF2; 475 to 650 °C in r²SCAN+rVV10; 350 to 650 °C in RPBE, though it's unlimited at a lower temperature. Only thresholds tell the two apart, so it may still rise in step with the dose. Near or below the simulated amounts of O*, DFT's layers rebuild the face or react, so their saturation is unsure, and a real face may go on reacting."}, {"member": "Mo(111)", "note": "None up to 923 K in RPBE. With shared crowding, none. The cycles already deposit from 448 K in rev-vdW-DF2 (solid MoO2), 473 K in r²SCAN+rVV10 (solid MoO2) and 448 K in optB88-vdW (solid MoO2), and only the favouring of that solid keeps this from counting. How much of it would form wasn't calculated. At 375 °C rev-vdW-DF2 favours solid C after Mo(C6H6)2, by 0.51 eV an atom; and MoO2 after H2O, by 0.63 eV an atom. The model keeps such atoms on top, for another dose to remove, so a real film may be less pure, or that solid. The precursor's carbon has no sink in the model's main runs, so any that stays shuts the face, and limits the growth by assumption. A lack of deposition by the precursor alone, or a window's upper end, is therefore no sign that it's stable. In the other limit, if its carbon can also become graphite with no barrier, which may be too easy, the precursor alone first goes on depositing at 250 °C in rev-vdW-DF2. Only bare C atoms and chains become graphite, so any other fragments can jam the face, and delay that by over 100 K. Near or below the simulated amounts of O*, DFT's layers rebuild the face or react, so their saturation is unsure, and a real face may go on reacting.", "r²SCAN+rVV10": 648.0}, {"member": "Mo(321)", "note": "None up to 923 K in RPBE. With shared crowding, none. How much of it would form wasn't calculated. At 375 °C rev-vdW-DF2 favours solid C after Mo(C6H6)2, by 0.42 eV an atom; and MoO2 after H2O, by 0.38 eV an atom. The model keeps such atoms on top, for another dose to remove, so a real film may be less pure, or that solid. In the model all sites are alike, and each fragment and top has the best place that was found, so on this face every site can act as the step's edge, and the terraces have no paths of their own. As the precursor lands, a ligand already lets go of much of its hold on the metal, so its binding includes that, and its first barriers aren't those of the whole molecule. Whether a search finds such a form is partly chance, and can make similar precursors' binding differ by over 2 eV. The precursor's carbon has no sink in the model's main runs, so any that stays shuts the face, and limits the growth by assumption. A lack of deposition by the precursor alone, or a window's upper end, is therefore no sign that it's stable. In the other limit, if its carbon can also become graphite with no barrier, which may be too easy, the precursor alone first goes on depositing at 150 °C in rev-vdW-DF2. Only bare C atoms and chains become graphite, so any other fragments can jam the face, and delay that by over 100 K. At 200 °C in r²SCAN+rVV10; 175 °C in optB88-vdW the cycles don't settle, but swing, and their mean is given. Such swings need the model's uniform layer, and may not be real. Near or below the simulated amounts of C* and O*, DFT's layers rebuild the face or react, so their saturation is unsure, and a real face may go on reacting."}]}, {"quantity": "the lowest temperature at which the precursor by itself goes on depositing its metal, or a carbide, nitride, oxide or phosphide of it, in K", "methods_and_checks": ["Our own mean-field simulations of thermal ALD on one face of the film, every 25 °C from 50 to 650 °C, with rate constants from plane-wave DFT: rev-vdW-DF2's structures and vibrations, and each functional's single points. Doses are 10 Pa of the precursor for 2 s and 100 Pa of each co-reactant for 10 s. optB88-vdW is close kin to rev-vdW-DF2, and RPBE has no dispersion, which can give a molecule a false barrier to landing. The model has only the film's own surface and buries free carbon only where a quantity says so, so it can miss the decomposition that ends a real window. It assumes that by-products never return, so that an uphill cycle can run, that a dose of Si or B limits itself, and that just one layer of a compound film can react in a cycle, and mixes freely. It also assumes that H and a co-reactant's own species don't crowd the precursor's, though in DFT's layers they do. Many windows rest on that, so a note gives rev-vdW-DF2's value with shared crowding where it differs. Each cycle has its own list of steps, whose choice can change a carbon-bearing precursor's growth hundreds of times, and decide whether there is any. A full layer can jam, since a step's products need their whole size in it, which can give a false lack of growth. Growth can be very sensitive to those sizes: making one residue 7% smaller cut one cycle's a hundredfold, and giving fragments that differ only in H their own sizes, in place of one, moved some onsets by over 200 K, in several functionals alike. Growth counts as the film's where it's near its composition, the precursor doesn't go on depositing with its residues, and no one foreign solid stays favoured, with over one atom a nm² of its foreign elements on the face, through all the doses (in unlimited growth, the precursor's) of the last cycle, or of most of the last ones where they swing. One usually is after some dose, so a real film may be impure. Growth doesn't count as self-limited where a longer dose of the precursor, or of a co-reactant with Al or Zn, was found to raise the deposit steeply, to several layers. All four functionals put every checked deposition from a halide, a carbonyl or RuO4 too far uphill, by about half of its enthalpy's mean size, so a lack of growth, or etching, may be false even where they agree. This model missed our pass mark against published processes (70% of each outcome right, and temperatures within 50 K, better than guessing their median and 75% in order). So did an earlier version, whose cases guided its changes. It ran at its own doses, on flat faces, and is fitted to no case, but wasn't built blind to any. Growth counted, self-limited or not, at any temperature that the paper tried, unless one foreign solid stayed favoured. The figures are rev-vdW-DF2's. Its new cases are too few for a pass. Of 6 processes that grew the metal, it grew it in 3, but all of those are just old cases with one more dose. In 6 that grew an oxide or a nitride, it grew no metal, but nothing else either. For 7 precursors, its temperatures of decomposition were a mean 219 K from the published ones (42% of the absolute temperature; +162 K with its sign), or 120 K (23%; +40 K) if their carbon can become graphite, against 85 K for guessing their median. Many of the published ones are only upper bounds, and one is disputed. On the old cases, which are no test of the changes, it grew the metal in 19 of the 24 that did (RPBE in 4, and rev-vdW-DF2 in 2 if every adsorbate crowds every other), and wrongly in 3 of the 11 that didn't. It was off by 78 K (16%; +58 K) in 18 lowest reported temperatures of growth, against 47 K for guessing, and by 267 K (50%; +255 K) in 8 of decomposition, or 126 K (24%; +37 K) with graphite, against 86 K. Temperatures outside 50 to 650 °C count as those ends, and without graphite 9 of the 15 precursors didn't decompose below 650 °C. Most of the processes that grew the metal burn the ligands of Ru, Rh or Ir, and none confirms the model's growth from a chloride, or of a silicide or an aluminide. The model also missed our pass mark on published processes for Co, Cu, Ni, Pt, W and four nitrides, with no silicide or aluminide among them. They were listed beforehand, but the model was then changed after runs on closely related cycles, and a few weren't calculated. In rev-vdW-DF2 it grew the metal in 13 of 15 that did (7 if every adsorbate crowds every other, and 4 in RPBE), though two of those were only a Cu precursor's own decomposition. The count stayed at 13 until more of nitrogen's steps were added, which made it 14, but that came after these results had been seen, so the gain is no test. It grew the metal in just 2 of 12 more that had been set aside as poorer tests. It grew a conducting nitride in 2 of 10 that did, and only from 450 °C. Of 28 that gave an oxide, another nitride or nothing, it wrongly grew the conductor in 11 (4 with that crowding), and nothing in 14. With O₂ or O₃ as the only co-reactant, all 12 processes of Co, Cu, Ni and W really gave oxides, but it gave the metal in 7. It was off by a mean 122 K (23% of the absolute temperature; +89 K with its sign) in 11 lowest reported temperatures of growth, most of all on the nitrides, against 79 K for guessing their median. In 11 temperatures of decomposition, many only bounds and none on Cu or Ni, it was off by 264 K (51%; +264 K), or 135 K (26%; +84 K) with graphite, against 66 K. Those figures count as 650 °C the 2 that didn't grow below that, and the 7 that didn't decompose (1 with graphite)."], "members": [{"member": "Mo(110)", "note": "Perhaps lower in RPBE. The precursor's carbon has no sink in the model's main runs, so any that stays shuts the face, and limits the growth by assumption. A lack of deposition by the precursor alone, or a window's upper end, is therefore no sign that it's stable. In the other limit, if its carbon can also become graphite with no barrier, which may be too easy, the precursor alone first goes on depositing at 150 °C in rev-vdW-DF2. Only bare C atoms and chains become graphite, so any other fragments can jam the face, and delay that by over 100 K."}, {"member": "Mo(111)", "note": "No temperature can be given in rev-vdW-DF2, r²SCAN+rVV10, optB88-vdW and RPBE. The precursor's carbon has no sink in the model's main runs, so any that stays shuts the face, and limits the growth by assumption. A lack of deposition by the precursor alone, or a window's upper end, is therefore no sign that it's stable. In the other limit, if its carbon can also become graphite with no barrier, which may be too easy, the precursor alone first goes on depositing at 250 °C in rev-vdW-DF2. Only bare C atoms and chains become graphite, so any other fragments can jam the face, and delay that by over 100 K."}, {"member": "Mo(321)", "note": "No temperature can be given in rev-vdW-DF2 and r²SCAN+rVV10. In the model all sites are alike, and each fragment and top has the best place that was found, so on this face every site can act as the step's edge, and the terraces have no paths of their own. As the precursor lands, a ligand already lets go of much of its hold on the metal, so its binding includes that, and its first barriers aren't those of the whole molecule. Whether a search finds such a form is partly chance, and can make similar precursors' binding differ by over 2 eV. The precursor's carbon has no sink in the model's main runs, so any that stays shuts the face, and limits the growth by assumption. A lack of deposition by the precursor alone, or a window's upper end, is therefore no sign that it's stable. In the other limit, if its carbon can also become graphite with no barrier, which may be too easy, the precursor alone first goes on depositing at 150 °C in rev-vdW-DF2. Only bare C atoms and chains become graphite, so any other fragments can jam the face, and delay that by over 100 K. Near or below the simulated amounts of C*, DFT's layers rebuild the face or react, so their saturation is unsure, and a real face may go on reacting."}]}, {"quantity": "the lowest temperature at which one dose of the precursor by itself leaves a C atom a nm² in broken ligands, in K", "methods_and_checks": ["Our own mean-field simulations of thermal ALD on one face of the film, every 25 °C from 50 to 650 °C, with rate constants from plane-wave DFT: rev-vdW-DF2's structures and vibrations, and each functional's single points. Doses are 10 Pa of the precursor for 2 s and 100 Pa of each co-reactant for 10 s. optB88-vdW is close kin to rev-vdW-DF2, and RPBE has no dispersion, which can give a molecule a false barrier to landing. The model has only the film's own surface and buries free carbon only where a quantity says so, so it can miss the decomposition that ends a real window. It assumes that by-products never return, so that an uphill cycle can run, that a dose of Si or B limits itself, and that just one layer of a compound film can react in a cycle, and mixes freely. It also assumes that H and a co-reactant's own species don't crowd the precursor's, though in DFT's layers they do. Many windows rest on that, so a note gives rev-vdW-DF2's value with shared crowding where it differs. Each cycle has its own list of steps, whose choice can change a carbon-bearing precursor's growth hundreds of times, and decide whether there is any. A full layer can jam, since a step's products need their whole size in it, which can give a false lack of growth. Growth can be very sensitive to those sizes: making one residue 7% smaller cut one cycle's a hundredfold, and giving fragments that differ only in H their own sizes, in place of one, moved some onsets by over 200 K, in several functionals alike. Growth counts as the film's where it's near its composition, the precursor doesn't go on depositing with its residues, and no one foreign solid stays favoured, with over one atom a nm² of its foreign elements on the face, through all the doses (in unlimited growth, the precursor's) of the last cycle, or of most of the last ones where they swing. One usually is after some dose, so a real film may be impure. Growth doesn't count as self-limited where a longer dose of the precursor, or of a co-reactant with Al or Zn, was found to raise the deposit steeply, to several layers. All four functionals put every checked deposition from a halide, a carbonyl or RuO4 too far uphill, by about half of its enthalpy's mean size, so a lack of growth, or etching, may be false even where they agree. This model missed our pass mark against published processes (70% of each outcome right, and temperatures within 50 K, better than guessing their median and 75% in order). So did an earlier version, whose cases guided its changes. It ran at its own doses, on flat faces, and is fitted to no case, but wasn't built blind to any. Growth counted, self-limited or not, at any temperature that the paper tried, unless one foreign solid stayed favoured. The figures are rev-vdW-DF2's. Its new cases are too few for a pass. Of 6 processes that grew the metal, it grew it in 3, but all of those are just old cases with one more dose. In 6 that grew an oxide or a nitride, it grew no metal, but nothing else either. For 7 precursors, its temperatures of decomposition were a mean 219 K from the published ones (42% of the absolute temperature; +162 K with its sign), or 120 K (23%; +40 K) if their carbon can become graphite, against 85 K for guessing their median. Many of the published ones are only upper bounds, and one is disputed. On the old cases, which are no test of the changes, it grew the metal in 19 of the 24 that did (RPBE in 4, and rev-vdW-DF2 in 2 if every adsorbate crowds every other), and wrongly in 3 of the 11 that didn't. It was off by 78 K (16%; +58 K) in 18 lowest reported temperatures of growth, against 47 K for guessing, and by 267 K (50%; +255 K) in 8 of decomposition, or 126 K (24%; +37 K) with graphite, against 86 K. Temperatures outside 50 to 650 °C count as those ends, and without graphite 9 of the 15 precursors didn't decompose below 650 °C. Most of the processes that grew the metal burn the ligands of Ru, Rh or Ir, and none confirms the model's growth from a chloride, or of a silicide or an aluminide. The model also missed our pass mark on published processes for Co, Cu, Ni, Pt, W and four nitrides, with no silicide or aluminide among them. They were listed beforehand, but the model was then changed after runs on closely related cycles, and a few weren't calculated. In rev-vdW-DF2 it grew the metal in 13 of 15 that did (7 if every adsorbate crowds every other, and 4 in RPBE), though two of those were only a Cu precursor's own decomposition. The count stayed at 13 until more of nitrogen's steps were added, which made it 14, but that came after these results had been seen, so the gain is no test. It grew the metal in just 2 of 12 more that had been set aside as poorer tests. It grew a conducting nitride in 2 of 10 that did, and only from 450 °C. Of 28 that gave an oxide, another nitride or nothing, it wrongly grew the conductor in 11 (4 with that crowding), and nothing in 14. With O₂ or O₃ as the only co-reactant, all 12 processes of Co, Cu, Ni and W really gave oxides, but it gave the metal in 7. It was off by a mean 122 K (23% of the absolute temperature; +89 K with its sign) in 11 lowest reported temperatures of growth, most of all on the nitrides, against 79 K for guessing their median. In 11 temperatures of decomposition, many only bounds and none on Cu or Ni, it was off by 264 K (51%; +264 K), or 135 K (26%; +84 K) with graphite, against 66 K. Those figures count as 650 °C the 2 that didn't grow below that, and the 7 that didn't decompose (1 with graphite)."], "members": [{"member": "Mo(110)", "note": "Perhaps lower in rev-vdW-DF2, r²SCAN+rVV10, optB88-vdW and RPBE. The precursor's carbon has no sink in the model's main runs, so any that stays shuts the face, and limits the growth by assumption. A lack of deposition by the precursor alone, or a window's upper end, is therefore no sign that it's stable. In the other limit, if its carbon can also become graphite with no barrier, which may be too easy, the precursor alone first goes on depositing at 150 °C in rev-vdW-DF2. Only bare C atoms and chains become graphite, so any other fragments can jam the face, and delay that by over 100 K."}, {"member": "Mo(111)", "note": "None up to 923 K in RPBE. Perhaps lower in rev-vdW-DF2, r²SCAN+rVV10 and optB88-vdW. The precursor's carbon has no sink in the model's main runs, so any that stays shuts the face, and limits the growth by assumption. A lack of deposition by the precursor alone, or a window's upper end, is therefore no sign that it's stable. In the other limit, if its carbon can also become graphite with no barrier, which may be too easy, the precursor alone first goes on depositing at 250 °C in rev-vdW-DF2. Only bare C atoms and chains become graphite, so any other fragments can jam the face, and delay that by over 100 K."}, {"member": "Mo(321)", "note": "Perhaps lower in rev-vdW-DF2, r²SCAN+rVV10, optB88-vdW and RPBE. In the model all sites are alike, and each fragment and top has the best place that was found, so on this face every site can act as the step's edge, and the terraces have no paths of their own. As the precursor lands, a ligand already lets go of much of its hold on the metal, so its binding includes that, and its first barriers aren't those of the whole molecule. Whether a search finds such a form is partly chance, and can make similar precursors' binding differ by over 2 eV. The precursor's carbon has no sink in the model's main runs, so any that stays shuts the face, and limits the growth by assumption. A lack of deposition by the precursor alone, or a window's upper end, is therefore no sign that it's stable. In the other limit, if its carbon can also become graphite with no barrier, which may be too easy, the precursor alone first goes on depositing at 150 °C in rev-vdW-DF2. Only bare C atoms and chains become graphite, so any other fragments can jam the face, and delay that by over 100 K. Near or below the simulated amounts of C*, DFT's layers rebuild the face or react, so their saturation is unsure, and a real face may go on reacting."}]}, {"quantity": "the lowest temperature at which the precursor by itself goes on depositing if its carbon can also become graphite with no barrier, in K", "methods_and_checks": ["Our own mean-field simulations of thermal ALD on one face of the film, every 25 °C from 50 to 650 °C, with rate constants from plane-wave DFT: rev-vdW-DF2's structures and vibrations, and each functional's single points. Doses are 10 Pa of the precursor for 2 s and 100 Pa of each co-reactant for 10 s. optB88-vdW is close kin to rev-vdW-DF2, and RPBE has no dispersion, which can give a molecule a false barrier to landing. The model has only the film's own surface and buries free carbon only where a quantity says so, so it can miss the decomposition that ends a real window. It assumes that by-products never return, so that an uphill cycle can run, that a dose of Si or B limits itself, and that just one layer of a compound film can react in a cycle, and mixes freely. It also assumes that H and a co-reactant's own species don't crowd the precursor's, though in DFT's layers they do. Many windows rest on that, so a note gives rev-vdW-DF2's value with shared crowding where it differs. Each cycle has its own list of steps, whose choice can change a carbon-bearing precursor's growth hundreds of times, and decide whether there is any. A full layer can jam, since a step's products need their whole size in it, which can give a false lack of growth. Growth can be very sensitive to those sizes: making one residue 7% smaller cut one cycle's a hundredfold, and giving fragments that differ only in H their own sizes, in place of one, moved some onsets by over 200 K, in several functionals alike. Growth counts as the film's where it's near its composition, the precursor doesn't go on depositing with its residues, and no one foreign solid stays favoured, with over one atom a nm² of its foreign elements on the face, through all the doses (in unlimited growth, the precursor's) of the last cycle, or of most of the last ones where they swing. One usually is after some dose, so a real film may be impure. Growth doesn't count as self-limited where a longer dose of the precursor, or of a co-reactant with Al or Zn, was found to raise the deposit steeply, to several layers. All four functionals put every checked deposition from a halide, a carbonyl or RuO4 too far uphill, by about half of its enthalpy's mean size, so a lack of growth, or etching, may be false even where they agree. This model missed our pass mark against published processes (70% of each outcome right, and temperatures within 50 K, better than guessing their median and 75% in order). So did an earlier version, whose cases guided its changes. It ran at its own doses, on flat faces, and is fitted to no case, but wasn't built blind to any. Growth counted, self-limited or not, at any temperature that the paper tried, unless one foreign solid stayed favoured. The figures are rev-vdW-DF2's. Its new cases are too few for a pass. Of 6 processes that grew the metal, it grew it in 3, but all of those are just old cases with one more dose. In 6 that grew an oxide or a nitride, it grew no metal, but nothing else either. For 7 precursors, its temperatures of decomposition were a mean 219 K from the published ones (42% of the absolute temperature; +162 K with its sign), or 120 K (23%; +40 K) if their carbon can become graphite, against 85 K for guessing their median. Many of the published ones are only upper bounds, and one is disputed. On the old cases, which are no test of the changes, it grew the metal in 19 of the 24 that did (RPBE in 4, and rev-vdW-DF2 in 2 if every adsorbate crowds every other), and wrongly in 3 of the 11 that didn't. It was off by 78 K (16%; +58 K) in 18 lowest reported temperatures of growth, against 47 K for guessing, and by 267 K (50%; +255 K) in 8 of decomposition, or 126 K (24%; +37 K) with graphite, against 86 K. Temperatures outside 50 to 650 °C count as those ends, and without graphite 9 of the 15 precursors didn't decompose below 650 °C. Most of the processes that grew the metal burn the ligands of Ru, Rh or Ir, and none confirms the model's growth from a chloride, or of a silicide or an aluminide. The model also missed our pass mark on published processes for Co, Cu, Ni, Pt, W and four nitrides, with no silicide or aluminide among them. They were listed beforehand, but the model was then changed after runs on closely related cycles, and a few weren't calculated. In rev-vdW-DF2 it grew the metal in 13 of 15 that did (7 if every adsorbate crowds every other, and 4 in RPBE), though two of those were only a Cu precursor's own decomposition. The count stayed at 13 until more of nitrogen's steps were added, which made it 14, but that came after these results had been seen, so the gain is no test. It grew the metal in just 2 of 12 more that had been set aside as poorer tests. It grew a conducting nitride in 2 of 10 that did, and only from 450 °C. Of 28 that gave an oxide, another nitride or nothing, it wrongly grew the conductor in 11 (4 with that crowding), and nothing in 14. With O₂ or O₃ as the only co-reactant, all 12 processes of Co, Cu, Ni and W really gave oxides, but it gave the metal in 7. It was off by a mean 122 K (23% of the absolute temperature; +89 K with its sign) in 11 lowest reported temperatures of growth, most of all on the nitrides, against 79 K for guessing their median. In 11 temperatures of decomposition, many only bounds and none on Cu or Ni, it was off by 264 K (51%; +264 K), or 135 K (26%; +84 K) with graphite, against 66 K. Those figures count as 650 °C the 2 that didn't grow below that, and the 7 that didn't decompose (1 with graphite)."], "members": [{"member": "Mo(110)", "note": "Perhaps lower in RPBE. The precursor's carbon has no sink in the model's main runs, so any that stays shuts the face, and limits the growth by assumption. A lack of deposition by the precursor alone, or a window's upper end, is therefore no sign that it's stable. In the other limit, if its carbon can also become graphite with no barrier, which may be too easy, the precursor alone first goes on depositing at 150 °C in rev-vdW-DF2. Only bare C atoms and chains become graphite, so any other fragments can jam the face, and delay that by over 100 K.", "rev-vdW-DF2": 423.0, "r²SCAN+rVV10": 423.0, "optB88-vdW": 423.0}, {"member": "Mo(111)", "note": "No temperature can be given in RPBE. The precursor's carbon has no sink in the model's main runs, so any that stays shuts the face, and limits the growth by assumption. A lack of deposition by the precursor alone, or a window's upper end, is therefore no sign that it's stable. In the other limit, if its carbon can also become graphite with no barrier, which may be too easy, the precursor alone first goes on depositing at 250 °C in rev-vdW-DF2. Only bare C atoms and chains become graphite, so any other fragments can jam the face, and delay that by over 100 K.", "optB88-vdW": 498.0}, {"member": "Mo(321)", "note": "In the model all sites are alike, and each fragment and top has the best place that was found, so on this face every site can act as the step's edge, and the terraces have no paths of their own. As the precursor lands, a ligand already lets go of much of its hold on the metal, so its binding includes that, and its first barriers aren't those of the whole molecule. Whether a search finds such a form is partly chance, and can make similar precursors' binding differ by over 2 eV. The precursor's carbon has no sink in the model's main runs, so any that stays shuts the face, and limits the growth by assumption. A lack of deposition by the precursor alone, or a window's upper end, is therefore no sign that it's stable. In the other limit, if its carbon can also become graphite with no barrier, which may be too easy, the precursor alone first goes on depositing at 150 °C in rev-vdW-DF2. Only bare C atoms and chains become graphite, so any other fragments can jam the face, and delay that by over 100 K. Near or below the simulated amounts of C*, DFT's layers rebuild the face or react, so their saturation is unsure, and a real face may go on reacting.", "rev-vdW-DF2": 423.0, "r²SCAN+rVV10": 473.0, "optB88-vdW": 448.0}]}, {"quantity": "the width of the film's window of self-limited growth up to 400 °C, in K (25 for each temperature in it)", "methods_and_checks": ["Our own mean-field simulations of thermal ALD on one face of the film, every 25 °C from 50 to 650 °C, with rate constants from plane-wave DFT: rev-vdW-DF2's structures and vibrations, and each functional's single points. Doses are 10 Pa of the precursor for 2 s and 100 Pa of each co-reactant for 10 s. optB88-vdW is close kin to rev-vdW-DF2, and RPBE has no dispersion, which can give a molecule a false barrier to landing. The model has only the film's own surface and buries free carbon only where a quantity says so, so it can miss the decomposition that ends a real window. It assumes that by-products never return, so that an uphill cycle can run, that a dose of Si or B limits itself, and that just one layer of a compound film can react in a cycle, and mixes freely. It also assumes that H and a co-reactant's own species don't crowd the precursor's, though in DFT's layers they do. Many windows rest on that, so a note gives rev-vdW-DF2's value with shared crowding where it differs. Each cycle has its own list of steps, whose choice can change a carbon-bearing precursor's growth hundreds of times, and decide whether there is any. A full layer can jam, since a step's products need their whole size in it, which can give a false lack of growth. Growth can be very sensitive to those sizes: making one residue 7% smaller cut one cycle's a hundredfold, and giving fragments that differ only in H their own sizes, in place of one, moved some onsets by over 200 K, in several functionals alike. Growth counts as the film's where it's near its composition, the precursor doesn't go on depositing with its residues, and no one foreign solid stays favoured, with over one atom a nm² of its foreign elements on the face, through all the doses (in unlimited growth, the precursor's) of the last cycle, or of most of the last ones where they swing. One usually is after some dose, so a real film may be impure. Growth doesn't count as self-limited where a longer dose of the precursor, or of a co-reactant with Al or Zn, was found to raise the deposit steeply, to several layers. All four functionals put every checked deposition from a halide, a carbonyl or RuO4 too far uphill, by about half of its enthalpy's mean size, so a lack of growth, or etching, may be false even where they agree. This model missed our pass mark against published processes (70% of each outcome right, and temperatures within 50 K, better than guessing their median and 75% in order). So did an earlier version, whose cases guided its changes. It ran at its own doses, on flat faces, and is fitted to no case, but wasn't built blind to any. Growth counted, self-limited or not, at any temperature that the paper tried, unless one foreign solid stayed favoured. The figures are rev-vdW-DF2's. Its new cases are too few for a pass. Of 6 processes that grew the metal, it grew it in 3, but all of those are just old cases with one more dose. In 6 that grew an oxide or a nitride, it grew no metal, but nothing else either. For 7 precursors, its temperatures of decomposition were a mean 219 K from the published ones (42% of the absolute temperature; +162 K with its sign), or 120 K (23%; +40 K) if their carbon can become graphite, against 85 K for guessing their median. Many of the published ones are only upper bounds, and one is disputed. On the old cases, which are no test of the changes, it grew the metal in 19 of the 24 that did (RPBE in 4, and rev-vdW-DF2 in 2 if every adsorbate crowds every other), and wrongly in 3 of the 11 that didn't. It was off by 78 K (16%; +58 K) in 18 lowest reported temperatures of growth, against 47 K for guessing, and by 267 K (50%; +255 K) in 8 of decomposition, or 126 K (24%; +37 K) with graphite, against 86 K. Temperatures outside 50 to 650 °C count as those ends, and without graphite 9 of the 15 precursors didn't decompose below 650 °C. Most of the processes that grew the metal burn the ligands of Ru, Rh or Ir, and none confirms the model's growth from a chloride, or of a silicide or an aluminide. The model also missed our pass mark on published processes for Co, Cu, Ni, Pt, W and four nitrides, with no silicide or aluminide among them. They were listed beforehand, but the model was then changed after runs on closely related cycles, and a few weren't calculated. In rev-vdW-DF2 it grew the metal in 13 of 15 that did (7 if every adsorbate crowds every other, and 4 in RPBE), though two of those were only a Cu precursor's own decomposition. The count stayed at 13 until more of nitrogen's steps were added, which made it 14, but that came after these results had been seen, so the gain is no test. It grew the metal in just 2 of 12 more that had been set aside as poorer tests. It grew a conducting nitride in 2 of 10 that did, and only from 450 °C. Of 28 that gave an oxide, another nitride or nothing, it wrongly grew the conductor in 11 (4 with that crowding), and nothing in 14. With O₂ or O₃ as the only co-reactant, all 12 processes of Co, Cu, Ni and W really gave oxides, but it gave the metal in 7. It was off by a mean 122 K (23% of the absolute temperature; +89 K with its sign) in 11 lowest reported temperatures of growth, most of all on the nitrides, against 79 K for guessing their median. In 11 temperatures of decomposition, many only bounds and none on Cu or Ni, it was off by 264 K (51%; +264 K), or 135 K (26%; +84 K) with graphite, against 66 K. Those figures count as 650 °C the 2 that didn't grow below that, and the 7 that didn't decompose (1 with graphite)."], "members": [{"member": "Mo(110)", "note": "The precursor's carbon has no sink in the model's main runs, so any that stays shuts the face, and limits the growth by assumption. A lack of deposition by the precursor alone, or a window's upper end, is therefore no sign that it's stable. In the other limit, if its carbon can also become graphite with no barrier, which may be too easy, the precursor alone first goes on depositing at 150 °C in rev-vdW-DF2. Only bare C atoms and chains become graphite, so any other fragments can jam the face, and delay that by over 100 K. Growth counts as self-limited at 425 to 650 °C in rev-vdW-DF2; 475 to 650 °C in r²SCAN+rVV10; 350 to 650 °C in RPBE, though it's unlimited at a lower temperature. Only thresholds tell the two apart, so it may still rise in step with the dose. Near or below the simulated amounts of O*, DFT's layers rebuild the face or react, so their saturation is unsure, and a real face may go on reacting.", "rev-vdW-DF2": 0.0, "r²SCAN+rVV10": 0.0, "optB88-vdW": 0.0, "RPBE": 0.0}, {"member": "Mo(111)", "note": "With shared crowding, 0 K. The precursor's own deposition leaves 25 K of rev-vdW-DF2's window if its carbon can also become graphite with no barrier. At 375 °C rev-vdW-DF2 favours solid C after Mo(C6H6)2, by 0.51 eV an atom; and MoO2 after H2O, by 0.63 eV an atom. The model keeps such atoms on top, for another dose to remove, so a real film may be less pure, or that solid. The precursor's carbon has no sink in the model's main runs, so any that stays shuts the face, and limits the growth by assumption. A lack of deposition by the precursor alone, or a window's upper end, is therefore no sign that it's stable. In the other limit, if its carbon can also become graphite with no barrier, which may be too easy, the precursor alone first goes on depositing at 250 °C in rev-vdW-DF2. Only bare C atoms and chains become graphite, so any other fragments can jam the face, and delay that by over 100 K. Near or below the simulated amounts of O*, DFT's layers rebuild the face or react, so their saturation is unsure, and a real face may go on reacting.", "rev-vdW-DF2": 100.0, "r²SCAN+rVV10": 50.0, "optB88-vdW": 75.0, "RPBE": 0.0}, {"member": "Mo(321)", "note": "With shared crowding, 0 K. The precursor's own deposition leaves 0 K of rev-vdW-DF2's window if its carbon can also become graphite with no barrier. At 375 °C rev-vdW-DF2 favours solid C after Mo(C6H6)2, by 0.42 eV an atom; and MoO2 after H2O, by 0.38 eV an atom. The model keeps such atoms on top, for another dose to remove, so a real film may be less pure, or that solid. In the model all sites are alike, and each fragment and top has the best place that was found, so on this face every site can act as the step's edge, and the terraces have no paths of their own. As the precursor lands, a ligand already lets go of much of its hold on the metal, so its binding includes that, and its first barriers aren't those of the whole molecule. Whether a search finds such a form is partly chance, and can make similar precursors' binding differ by over 2 eV. The precursor's carbon has no sink in the model's main runs, so any that stays shuts the face, and limits the growth by assumption. A lack of deposition by the precursor alone, or a window's upper end, is therefore no sign that it's stable. In the other limit, if its carbon can also become graphite with no barrier, which may be too easy, the precursor alone first goes on depositing at 150 °C in rev-vdW-DF2. Only bare C atoms and chains become graphite, so any other fragments can jam the face, and delay that by over 100 K. At 200 °C in r²SCAN+rVV10; 175 °C in optB88-vdW the cycles don't settle, but swing, and their mean is given. Such swings need the model's uniform layer, and may not be real. Near or below the simulated amounts of C* and O*, DFT's layers rebuild the face or react, so their saturation is unsure, and a real face may go on reacting.", "rev-vdW-DF2": 100.0, "r²SCAN+rVV10": 75.0, "optB88-vdW": 100.0, "RPBE": 0.0}], "agreement": {"margin": 25.0, "all methods but RPBE": {"on_each_member's_sign": {"agree": 2, "disagree": 0, "too_close_to_tell": 1}, "on_each_pair's_order": {"agree": 2, "disagree": 0, "too_close_to_tell": 1}}, "all methods": {"on_each_member's_sign": {"agree": 0, "disagree": 0, "too_close_to_tell": 3}, "on_each_pair's_order": {"agree": 0, "disagree": 0, "too_close_to_tell": 3}}, "r²SCAN+rVV10 against rev-vdW-DF2": {"on_each_member's_sign": {"agree": 2, "disagree": 0, "too_close_to_tell": 1}, "on_each_pair's_order": {"agree": 2, "disagree": 0, "too_close_to_tell": 1}, "mean_difference": -25.0, "mean_absolute_difference_as_percent_of_the_mean_size": 37.5, "mean_absolute_difference_in_changes_between_members_as_percent_of_their_mean_size": 50.0}, "optB88-vdW against rev-vdW-DF2": {"on_each_member's_sign": {"agree": 2, "disagree": 0, "too_close_to_tell": 1}, "on_each_pair's_order": {"agree": 2, "disagree": 0, "too_close_to_tell": 1}, "mean_difference": -8.33, "mean_absolute_difference_as_percent_of_the_mean_size": 12.5, "mean_absolute_difference_in_changes_between_members_as_percent_of_their_mean_size": 25.0}, "RPBE against rev-vdW-DF2": {"on_each_member's_sign": {"agree": 0, "disagree": 0, "too_close_to_tell": 3}, "on_each_pair's_order": {"agree": 0, "disagree": 0, "too_close_to_tell": 3}, "mean_difference": -66.7, "mean_absolute_difference_as_percent_of_the_mean_size": 100.0, "mean_absolute_difference_in_changes_between_members_as_percent_of_their_mean_size": 100.0}}}]}